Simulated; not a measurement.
{"series": "Selective deposition: each precursor on a layer of triazole [1,2,4-triazole] on bare W(110)", "what_changes": "the precursor", "about": "These values are gathered from the members' own records, and the series may have further members that aren't given here. A pair of members is compared in the methods that have both. The methods disagree on it if two put it in opposite orders, each by more than any stated margin, and it's otherwise too close to tell if one is within that margin. Signs are counted likewise. A percentage is null where the mean size is within the margin. Agreement between methods doesn't show that they're right.", "quantities": [{"quantity": "the whole precursor's adsorption energy on the full layer, in eV", "methods_and_checks": ["Plane-wave PAW DFT on slabs in the DFT code. Learned potentials proposed the structures, r²SCAN+rVV10 converged them, and any other method is a single point on those. Energies have no zero-point terms. Each member has the fastest of its searched reactions, by transition-state theory at 250 °C and 10 Pa, so the sort can change along the series. A product can fall back until its by-product leaves, or until a further step uses it up, which is assumed to take a second. An H atom that splits off an arriving molecule on a metal is assumed not to return. The layer is one packing in a small periodic cell, on an ideal slab, and a missing molecule repeats in every cell. A real layer has a range of gaps, and boundaries and dirt, and can spread aside to make room. A co-reactant can also change it, as by hydrolysing a silane's remaining ligands. So these numbers don't say whether a real film grows. No barrier in a layer has been checked against a measurement. Forty cases on layers were searched again, from another seed and with twice the effort. In r²SCAN+rVV10, 76 bound states moved by 0.06 eV on average (5% of the binding), and three were lower by 0.2 to 0.9 eV. 126 reactions' tops moved by 0.15 eV (13% of their mean distance from the gas's level): 12 were lower by 0.2 to 1.3 eV, and 14 higher by 0.2 to 1.0. So the fastest rate at 250 °C moved over a hundredfold on 17 of 75 faces. Both searches share their potentials and their rules for sites, and can miss the same path. These are calculated steps on ideal slabs, and no forecast of whether or where a film grows, even where the methods agree. A rule that we built on such steps called 22 of 50 published cases of selective deposition rightly (44%), where always saying “no selectivity” gets 25."], "members": [{"member": "Hf(NMe₂)₄ [tetrakis(dimethylamido)hafnium]", "r²SCAN+rVV10": -1.3, "rev-vdW-DF2": -1.15, "optB88-vdW": -1.51}, {"member": "HfCl₄ [hafnium tetrachloride]", "r²SCAN+rVV10": -1.66, "rev-vdW-DF2": -1.52, "optB88-vdW": -1.71}, {"member": "HfCp(NMe₂)₃ [(cyclopentadienyl)tris(dimethylamido)hafnium]", "r²SCAN+rVV10": -1.21, "rev-vdW-DF2": -1.08, "optB88-vdW": -1.37}, {"member": "Mo(CO)₆ [hexacarbonylmolybdenum]", "r²SCAN+rVV10": -0.79, "rev-vdW-DF2": -0.66, "optB88-vdW": -0.85}, {"member": "MoCl₅ [molybdenum pentachloride]", "r²SCAN+rVV10": -2.6, "rev-vdW-DF2": -2.25, "optB88-vdW": -2.26}], "agreement": {"margin": 0.1, "all methods": {"on_each_member's_sign": {"agree": 5, "disagree": 0}, "on_each_pair's_order": {"agree": 9, "disagree": 0, "too_close_to_tell": 1}}, "rev-vdW-DF2 against r²SCAN+rVV10": {"on_each_member's_sign": {"agree": 5, "disagree": 0}, "on_each_pair's_order": {"agree": 9, "disagree": 0, "too_close_to_tell": 1}, "mean_difference": 0.18, "mean_absolute_difference_as_percent_of_the_mean_size": 11.9, "mean_absolute_difference_in_changes_between_members_as_percent_of_their_mean_size": 11.3}, "optB88-vdW against r²SCAN+rVV10": {"on_each_member's_sign": {"agree": 5, "disagree": 0}, "on_each_pair's_order": {"agree": 9, "disagree": 0, "too_close_to_tell": 1}, "mean_difference": -0.028, "mean_absolute_difference_as_percent_of_the_mean_size": 10.8, "mean_absolute_difference_in_changes_between_members_as_percent_of_their_mean_size": 29.7}}}, {"quantity": "the energy of the fastest reaction's top on the full layer, from the reactants, in eV", "methods_and_checks": ["Plane-wave PAW DFT on slabs in the DFT code. Learned potentials proposed the structures, r²SCAN+rVV10 converged them, and any other method is a single point on those. Energies have no zero-point terms. Each member has the fastest of its searched reactions, by transition-state theory at 250 °C and 10 Pa, so the sort can change along the series. A product can fall back until its by-product leaves, or until a further step uses it up, which is assumed to take a second. An H atom that splits off an arriving molecule on a metal is assumed not to return. The layer is one packing in a small periodic cell, on an ideal slab, and a missing molecule repeats in every cell. A real layer has a range of gaps, and boundaries and dirt, and can spread aside to make room. A co-reactant can also change it, as by hydrolysing a silane's remaining ligands. So these numbers don't say whether a real film grows. No barrier in a layer has been checked against a measurement. Forty cases on layers were searched again, from another seed and with twice the effort. In r²SCAN+rVV10, 76 bound states moved by 0.06 eV on average (5% of the binding), and three were lower by 0.2 to 0.9 eV. 126 reactions' tops moved by 0.15 eV (13% of their mean distance from the gas's level): 12 were lower by 0.2 to 1.3 eV, and 14 higher by 0.2 to 1.0. So the fastest rate at 250 °C moved over a hundredfold on 17 of 75 faces. Both searches share their potentials and their rules for sites, and can miss the same path. These are calculated steps on ideal slabs, and no forecast of whether or where a film grows, even where the methods agree. A rule that we built on such steps called 22 of 50 published cases of selective deposition rightly (44%), where always saying “no selectivity” gets 25."], "members": [{"member": "Hf(NMe₂)₄ [tetrakis(dimethylamido)hafnium]", "note": "Hf(NMe₂)₄ → C₈H₂₃HfN₄* + H*, by C–H scission.", "r²SCAN+rVV10": -1.02, "rev-vdW-DF2": -0.87, "optB88-vdW": -1.21}, {"member": "HfCl₄ [hafnium tetrachloride]", "note": "HfCl₄ → HfCl₃* + Cl*.", "r²SCAN+rVV10": -1.62, "rev-vdW-DF2": -1.48, "optB88-vdW": -1.65}, {"member": "HfCp(NMe₂)₃ [(cyclopentadienyl)tris(dimethylamido)hafnium]", "note": "HfCp(NMe₂)₃ → C₁₁H₂₂HfN₃* + H*, by C–H scission. Its product has a HfC₁₁H₂₂N₃ with no bond to the face or the layer. Whether that would stay wasn't calculated.", "r²SCAN+rVV10": -0.39, "rev-vdW-DF2": -0.2, "optB88-vdW": -0.41}, {"member": "Mo(CO)₆ [hexacarbonylmolybdenum]", "note": "[C₂H₃N₃]* + Mo(CO)₆ → [C₂H₃N₃]Mo(CO)₅* + CO, where the inhibitor's group is in square brackets. It's taken to have no barrier, which DFT didn't test."}, {"member": "MoCl₅ [molybdenum pentachloride]", "note": "MoCl₅ → its products* (Mo–Cl parted). It's taken to have no barrier, which DFT didn't test."}], "agreement": {"margin": 0.1, "all methods": {"on_each_member's_sign": {"agree": 3, "disagree": 0}, "on_each_pair's_order": {"agree": 3, "disagree": 0}}, "rev-vdW-DF2 against r²SCAN+rVV10": {"on_each_member's_sign": {"agree": 3, "disagree": 0}, "on_each_pair's_order": {"agree": 3, "disagree": 0}, "mean_difference": 0.16, "mean_absolute_difference_as_percent_of_the_mean_size": 15.8, "mean_absolute_difference_in_changes_between_members_as_percent_of_their_mean_size": 4.1}, "optB88-vdW against r²SCAN+rVV10": {"on_each_member's_sign": {"agree": 3, "disagree": 0}, "on_each_pair's_order": {"agree": 3, "disagree": 0}, "mean_difference": -0.08, "mean_absolute_difference_as_percent_of_the_mean_size": 7.9, "mean_absolute_difference_in_changes_between_members_as_percent_of_their_mean_size": 13.8}}}, {"quantity": "the whole precursor's adsorption energy on the layer with one molecule missing, in eV", "methods_and_checks": ["Plane-wave PAW DFT on slabs in the DFT code. Learned potentials proposed the structures, r²SCAN+rVV10 converged them, and any other method is a single point on those. Energies have no zero-point terms. Each member has the fastest of its searched reactions, by transition-state theory at 250 °C and 10 Pa, so the sort can change along the series. A product can fall back until its by-product leaves, or until a further step uses it up, which is assumed to take a second. An H atom that splits off an arriving molecule on a metal is assumed not to return. The layer is one packing in a small periodic cell, on an ideal slab, and a missing molecule repeats in every cell. A real layer has a range of gaps, and boundaries and dirt, and can spread aside to make room. A co-reactant can also change it, as by hydrolysing a silane's remaining ligands. So these numbers don't say whether a real film grows. No barrier in a layer has been checked against a measurement. Forty cases on layers were searched again, from another seed and with twice the effort. In r²SCAN+rVV10, 76 bound states moved by 0.06 eV on average (5% of the binding), and three were lower by 0.2 to 0.9 eV. 126 reactions' tops moved by 0.15 eV (13% of their mean distance from the gas's level): 12 were lower by 0.2 to 1.3 eV, and 14 higher by 0.2 to 1.0. So the fastest rate at 250 °C moved over a hundredfold on 17 of 75 faces. Both searches share their potentials and their rules for sites, and can miss the same path. These are calculated steps on ideal slabs, and no forecast of whether or where a film grows, even where the methods agree. A rule that we built on such steps called 22 of 50 published cases of selective deposition rightly (44%), where always saying “no selectivity” gets 25."], "members": [{"member": "Hf(NMe₂)₄ [tetrakis(dimethylamido)hafnium]", "r²SCAN+rVV10": -2.05, "rev-vdW-DF2": -1.65, "optB88-vdW": -1.81}, {"member": "HfCl₄ [hafnium tetrachloride]", "r²SCAN+rVV10": -3.39, "rev-vdW-DF2": -3.04, "optB88-vdW": -3.03}, {"member": "HfCp(NMe₂)₃ [(cyclopentadienyl)tris(dimethylamido)hafnium]", "r²SCAN+rVV10": -2.44, "rev-vdW-DF2": -2.13, "optB88-vdW": -2.08}, {"member": "Mo(CO)₆ [hexacarbonylmolybdenum]", "r²SCAN+rVV10": -5.17, "rev-vdW-DF2": -4.53, "optB88-vdW": -4.31}, {"member": "MoCl₅ [molybdenum pentachloride]", "r²SCAN+rVV10": -6.78, "rev-vdW-DF2": -6.2, "optB88-vdW": -6.11}], "agreement": {"margin": 0.1, "all methods": {"on_each_member's_sign": {"agree": 5, "disagree": 0}, "on_each_pair's_order": {"agree": 10, "disagree": 0}}, "rev-vdW-DF2 against r²SCAN+rVV10": {"on_each_member's_sign": {"agree": 5, "disagree": 0}, "on_each_pair's_order": {"agree": 10, "disagree": 0}, "mean_difference": 0.456, "mean_absolute_difference_as_percent_of_the_mean_size": 11.5, "mean_absolute_difference_in_changes_between_members_as_percent_of_their_mean_size": 7.3}, "optB88-vdW against r²SCAN+rVV10": {"on_each_member's_sign": {"agree": 5, "disagree": 0}, "on_each_pair's_order": {"agree": 10, "disagree": 0}, "mean_difference": 0.498, "mean_absolute_difference_as_percent_of_the_mean_size": 12.6, "mean_absolute_difference_in_changes_between_members_as_percent_of_their_mean_size": 12.7}}}, {"quantity": "the energy of the fastest reaction's top on the layer with one molecule missing, from the reactants, in eV", "methods_and_checks": ["Plane-wave PAW DFT on slabs in the DFT code. Learned potentials proposed the structures, r²SCAN+rVV10 converged them, and any other method is a single point on those. Energies have no zero-point terms. Each member has the fastest of its searched reactions, by transition-state theory at 250 °C and 10 Pa, so the sort can change along the series. A product can fall back until its by-product leaves, or until a further step uses it up, which is assumed to take a second. An H atom that splits off an arriving molecule on a metal is assumed not to return. The layer is one packing in a small periodic cell, on an ideal slab, and a missing molecule repeats in every cell. A real layer has a range of gaps, and boundaries and dirt, and can spread aside to make room. A co-reactant can also change it, as by hydrolysing a silane's remaining ligands. So these numbers don't say whether a real film grows. No barrier in a layer has been checked against a measurement. Forty cases on layers were searched again, from another seed and with twice the effort. In r²SCAN+rVV10, 76 bound states moved by 0.06 eV on average (5% of the binding), and three were lower by 0.2 to 0.9 eV. 126 reactions' tops moved by 0.15 eV (13% of their mean distance from the gas's level): 12 were lower by 0.2 to 1.3 eV, and 14 higher by 0.2 to 1.0. So the fastest rate at 250 °C moved over a hundredfold on 17 of 75 faces. Both searches share their potentials and their rules for sites, and can miss the same path. These are calculated steps on ideal slabs, and no forecast of whether or where a film grows, even where the methods agree. A rule that we built on such steps called 22 of 50 published cases of selective deposition rightly (44%), where always saying “no selectivity” gets 25."], "members": [{"member": "Hf(NMe₂)₄ [tetrakis(dimethylamido)hafnium]", "note": "Hf(NMe₂)₄ → C₈H₂₃HfN₄* + H*, by C–H scission.", "r²SCAN+rVV10": -1.27, "rev-vdW-DF2": -0.81, "optB88-vdW": -0.87}, {"member": "HfCl₄ [hafnium tetrachloride]", "note": "HfCl₄ → HfCl₃* + Cl*.", "r²SCAN+rVV10": -3.26, "rev-vdW-DF2": -2.89, "optB88-vdW": -2.87}, {"member": "HfCp(NMe₂)₃ [(cyclopentadienyl)tris(dimethylamido)hafnium]", "note": "HfCp(NMe₂)₃ → C₁₁H₂₂HfN₃* + H*, by C–H scission.", "r²SCAN+rVV10": -1.83, "rev-vdW-DF2": -1.59, "optB88-vdW": -1.58}, {"member": "Mo(CO)₆ [hexacarbonylmolybdenum]", "note": "Mo(CO)₆ → Mo(CO)₅* + CO*.", "r²SCAN+rVV10": -4.51, "rev-vdW-DF2": -3.82, "optB88-vdW": -3.63}, {"member": "MoCl₅ [molybdenum pentachloride]", "note": "MoCl₅ → MoCl₄* + Cl*.", "r²SCAN+rVV10": -6.57, "rev-vdW-DF2": -6.01, "optB88-vdW": -5.94}], "agreement": {"margin": 0.1, "all methods": {"on_each_member's_sign": {"agree": 5, "disagree": 0}, "on_each_pair's_order": {"agree": 10, "disagree": 0}}, "rev-vdW-DF2 against r²SCAN+rVV10": {"on_each_member's_sign": {"agree": 5, "disagree": 0}, "on_each_pair's_order": {"agree": 10, "disagree": 0}, "mean_difference": 0.464, "mean_absolute_difference_as_percent_of_the_mean_size": 13.3, "mean_absolute_difference_in_changes_between_members_as_percent_of_their_mean_size": 8.2}, "optB88-vdW against r²SCAN+rVV10": {"on_each_member's_sign": {"agree": 5, "disagree": 0}, "on_each_pair's_order": {"agree": 10, "disagree": 0}, "mean_difference": 0.51, "mean_absolute_difference_as_percent_of_the_mean_size": 14.6, "mean_absolute_difference_in_changes_between_members_as_percent_of_their_mean_size": 11.3}}}]}